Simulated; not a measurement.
{"material": "I4/mmm WSi₂(101) on F-43m ZrCoBi(110)", "family": "metals on semiconductors and insulators", "design": {"substrate": "ZrCoBi", "film": "WSi2", "fit": 1}, "method": "One abrupt interface between two stoichiometric slabs in vacuum, at 0 K, with the film strained to the substrate. Indices are on the axes of each space group's standard setting. Each crystal was relaxed beforehand in r²SCAN+rVV10 in VASP. The learned potential PET-MAD ranked its faces and endings, and with D3 chose the arrangement, and but for magnetic metals and some other magnets set the film's thinning and inner displacements and each slab's far face, which DFT holds as they are. r²SCAN+rVV10 in our DFT code (PAW, 480 eV, dipole correction) relaxed up to 6 Å on each side of the interface, and the same atoms of each slab alone, for up to three pairs of endings. The values are those of the pair with the highest work of separation less the cost of its two cuts, which is the potential's less what the bare slabs gain in DFT. Band edges are those of the unstrained bulk crystals in HSE06, plus any spin–orbit shift from r²SCAN in VASP, lined up by the atoms' potentials in each slab's middle, and followed to the interface along any field there.", "check_against_measurements": {"summary": "The barriers were compared with published measurements on 249 pairs, whatever face was measured and with a pair's two barriers related by its measured gap, and were 0.45 eV off for electrons and 0.53 for holes (root mean square), with the largest misses on wide gaps. Their differences between two substrates under one metal beat predicting none, though for electrons only narrowly without the gaps of over 5 eV, but those between two metals on one substrate didn't: they were 0.44 eV off against 0.38, though 70% of those measured at 0.2 eV or more had the right sign. The works were compared with those of 62 pairs, mostly from liquid drops on ceramics or glass and then raised by 28% (the median by which the solid metals' calculated surface energies exceed their liquids' measured surface tensions), and were 0.76 J/m² too high on average, most of all on nitrides, SiC and diamond, and their differences were worse than predicting none (1.04 against 0.54 J/m²). The dipole is unchecked. Where two metals' barriers were calculated to differ by 0.65 eV or more, the measured difference was typically a third of that, so a ranking of metals is the calculation's, and may not hold in real contacts. The 25 electron barriers that were calculated at 0.6 eV or less, with 1.5 eV or more for holes, were 0.5 eV too low on average. About a fifth of the library was added after this comparison: most of its magnets, ordered alloys and semimetals, every crystal of over 24 atoms, and those with Pr, Nd or a noble gas. Eleven electron barriers with those metals, seven of them Cr's, were then 0.77 eV off, or 0.43 without Cr on BN, which was 2.2 eV too low. Three more were stopped unfinished.", "properties": {"electron barrier": {"bar": "missed, with an error in a change of substrate of 0.63 eV, against a bar of 0.40 and 1.31 for predicting no change", "least_change_taken_as_resolved": "0.65 eV"}, "hole barrier": {"bar": "missed, with an error in a change of substrate of 0.80 eV, against a bar of 0.40 and 1.71 for predicting no change", "least_change_taken_as_resolved": "0.8 eV"}}, "failed": {"a barrier's change between two metals on one substrate": "an error of 0.44 eV, against a bar of 0.40 and 0.38 for predicting no change", "work of separation": "an error in a change of 1.04 J/m², against a bar of 0.45 and 0.54 for predicting no change"}}, "known_limit": "Against measurements of liquid metals on crystals with a gap, this method's works of separation did worse than predicting no change. They are those of ideal, clean faces, and can be many times the measured ones, above all on diamond, SiC and nitrides. Our DFT code often warns that a k-mesh, which is shifted off Γ, lacks the crystal's symmetry. For 107 bulk crystals with that warning, the HSE06 gaps were within 0.1 eV of VASP's. Its effect on the slabs is untested.", "warnings": ["Nothing tests how far the two crystals would react in time, or whether this interface could be grown. Other faces, endings or oxygen contents can give very different values."], "caution": "Some of these results are doubtful; see the notes after them.", "substrate": {"formula": "ZrCoBi", "space_group": "F-43m", "lattice_lengths_A": [6.167, 6.167, 6.167], "face": "(110)", "cells_in_the_ending": 1, "outer_planes_before_relaxing": "ZrCoBi, ZrCoBi at 2.2 Å", "on_the_relaxed_bare_face": "each element's outermost atom lies at a depth of 0.0 Å for Bi, 0.4 Å for Zr and 0.5 Å for Co", "hse06_gap_eV": 1.3, "r2scan_rvv10_gap_without_spin_orbit_coupling_eV": 1.14, "spin_orbit_coupling_included": true, "bare_ionisation_energy_eV": 4.49, "bare_electron_affinity_eV": 3.2}, "film": {"formula": "WSi2", "space_group": "I4/mmm", "lattice_lengths_A": [3.204, 3.204, 7.795], "face": "(101)", "cells_in_the_ending": 1, "outer_planes_before_relaxing": "Si, W at 1.0 Å, Si at 2.0 Å, Si at 3.0 Å", "on_the_relaxed_bare_face": "each element's outermost atom lies at a depth of 0.0 Å for Si and 1.0 Å for W", "note": "The lattice lengths are the unstrained crystal's, and the bare levels the strained film's.", "bare_work_function_eV": 5.13}, "fit": "4 cells of WSi₂(101) on 2 of ZrCoBi(110), with [010] along [001], in 53.8 Å² and 114 atoms; the film is strained by +3.5% and −3.7% in the plane and +0.5% along its normal", "values": {"electron_barrier_eV": 0.69, "hole_barrier_eV": 0.6, "work_of_separation_J_per_m2": 2.91, "shortest_distance_across_A": 2.2, "interface_dipole_eV": 1.23}, "standard_errors": {}, "definitions": {"electron_barrier_eV": "The substrate's conduction edge less the Fermi level.", "hole_barrier_eV": "The Fermi level less the substrate's valence edge.", "work_of_separation_J_per_m2": "The energy to part the interface into two relaxed slabs, with the film still strained.", "shortest_distance_across_A": "The shortest distance between an atom of the substrate and one of the film.", "interface_dipole_eV": "How far joining raises the film's levels against the substrate's, from where a common vacuum level puts them."}, "search": ["the learned potential PET-MAD, with D3's dispersion, relaxed 32 placings, and has a work of separation of 3.23 J/m² for this one", "ZrCoBi ends, before relaxing and in one cell of its face, in ZrCoBi, ZrCoBi at 2.2 Å", "WSi₂ ends, before relaxing and in one cell of its face, in Si, W at 1.0 Å, Si at 2.0 Å, Si at 3.0 Å"], "other_endings": [], "bonding": "shortest distance across 2.20 Å (Si–Co, the film's atom first); contacts within 1.17 times their covalent radii and 0.7 Å of both atoms' shortest: Si–Co 5.6 per nm² at 2.20–2.30 Å, Si–Zr 7.4 per nm² at 2.87–3.08 Å, W–Zr 5.6 per nm² at 2.90–3.22 Å, Si–Bi 1.9 per nm² at 2.91 Å, W–Bi 5.6 per nm² at 3.03–3.44 Å", "structure": {"cell_A": [[0.0, 6.167, 0.0], [-8.722, 0.0, 0.0], [0.0, 0.0, 48.0]], "symbols": "Zr Co Bi Zr Co Bi Zr Co Bi Zr Co Bi Zr Co Bi Zr Co Bi Zr Co Bi Zr Co Bi Zr Co Bi Zr Co Bi Zr Co Bi Zr Co Bi Zr Co Bi Zr Co Bi Zr Co Bi Zr Co Bi Zr Co Bi Zr Co Bi Zr Co Bi Zr Co Bi Zr Co Bi Zr Co Bi Si W Si Si W Si Si W Si Si W Si Si W Si Si W Si Si W Si Si W Si Si W Si Si W Si Si W Si Si W Si Si W Si Si W Si Si W Si Si W Si", "substrate_atoms": 66, "positions_from_the_learned_potential_A": [[-4.36, 6.14, 7.06], [-2.18, 4.61, 7.12], [-4.36, 3.04, 6.69], [-2.18, 3.11, 9.01], [-4.36, 1.5, 9.06], [-2.18, 0.03, 9.16], [-4.36, 6.15, 11.29], [-2.18, 4.62, 11.29], [-4.36, 3.07, 11.24], [-2.18, 3.08, 13.44], [-4.36, 1.54, 13.44], [-2.18, 0.0, 13.44], [-4.36, 6.17, 15.62], [-2.18, 4.63, 15.62], [-4.36, 3.08, 15.62], [-2.18, 3.08, 17.8], [-4.36, 1.54, 17.8], [-2.18, 0.0, 17.8], [-4.36, 0.0, 19.98], [-2.18, 4.63, 19.98], [-4.36, 3.08, 19.98], [-2.18, 3.08, 22.16], [-4.36, 1.54, 22.16], [-2.18, 0.0, 22.16], [-4.4, 0.01, 24.33], [-2.18, 4.61, 24.28], [-4.37, 3.09, 24.31], [-2.19, 3.04, 26.41], [-4.39, 1.55, 26.48], [-2.2, 0.01, 26.4], [-4.2, 0.06, 28.84], [-2.2, 4.62, 28.41], [-4.32, 3.09, 28.69], [-0.0, 6.14, 7.06], [-6.55, 4.61, 7.12], [-0.0, 3.04, 6.69], [-6.54, 3.11, 9.01], [-0.0, 1.5, 9.06], [-6.54, 0.03, 9.16], [-8.72, 6.15, 11.29], [-6.54, 4.62, 11.29], [-0.0, 3.07, 11.24], [-6.54, 3.08, 13.44], [0.0, 1.54, 13.44], [-6.54, 0.0, 13.44], [0.0, 6.17, 15.62], [-6.54, 4.63, 15.62], [0.0, 3.08, 15.62], [-6.54, 3.08, 17.8], [0.0, 1.54, 17.8], [-6.54, 0.0, 17.8], [0.0, 0.0, 19.98], [-6.54, 4.63, 19.98], [0.0, 3.08, 19.98], [-6.54, 3.08, 22.16], [0.0, 1.54, 22.16], [-6.54, 0.0, 22.16], [-8.69, 0.02, 24.35], [-6.54, 4.63, 24.35], [-8.7, 3.1, 24.32], [-6.51, 3.06, 26.5], [-8.71, 1.54, 26.51], [-6.53, 6.15, 26.61], [-0.26, 0.05, 28.83], [-6.39, 4.71, 28.84], [-8.7, 3.18, 28.61], [-7.91, 3.29, 41.31], [-5.4, 3.29, 40.33], [-7.25, 1.75, 39.44], [-0.42, 3.29, 38.43], [-6.64, 3.29, 37.41], [-8.5, 1.75, 36.45], [-6.04, 1.75, 35.44], [-7.9, 3.28, 34.47], [-5.39, 3.28, 33.45], [-7.28, 1.73, 32.47], [-4.81, 4.85, 31.55], [-6.66, 3.35, 30.64], [-3.55, 1.75, 41.31], [-1.04, 1.75, 40.33], [-2.89, 0.2, 39.44], [-4.78, 1.75, 38.43], [-2.28, 1.75, 37.41], [-4.14, 0.2, 36.45], [-1.68, 0.2, 35.46], [-3.55, 1.75, 34.45], [-1.04, 1.76, 33.5], [-2.94, 0.2, 32.5], [-0.45, 3.27, 31.56], [-2.2, 1.57, 30.55], [-7.91, 0.2, 41.31], [-5.4, 0.2, 40.33], [-7.25, 4.83, 39.44], [-0.42, 0.21, 38.43], [-6.64, 0.21, 37.41], [-8.5, 4.83, 36.45], [-6.03, 4.83, 35.45], [-7.89, 0.21, 34.49], [-5.39, 0.21, 33.44], [-7.29, 4.85, 32.51], [-4.78, 1.75, 31.45], [-6.66, 0.15, 30.49], [-3.55, 4.83, 41.31], [-1.04, 4.83, 40.33], [-2.89, 3.29, 39.44], [-4.78, 4.83, 38.43], [-2.28, 4.83, 37.41], [-4.14, 3.29, 36.45], [-1.69, 3.29, 35.46], [-3.54, 4.83, 34.47], [-1.04, 4.81, 33.49], [-2.94, 3.29, 32.42], [-0.39, 0.21, 31.66], [-2.24, 4.91, 30.59]], "relaxed_positions_A": [[-4.36, 6.14, 7.06], [-2.18, 4.61, 7.12], [-4.36, 3.04, 6.69], [-2.18, 3.11, 9.01], [-4.36, 1.5, 9.06], [-2.18, 0.03, 9.16], [-4.36, 6.15, 11.29], [-2.18, 4.62, 11.29], [-4.36, 3.07, 11.24], [-2.18, 3.08, 13.44], [-4.36, 1.54, 13.44], [-2.18, 0.0, 13.44], [-4.36, 6.17, 15.62], [-2.18, 4.63, 15.62], [-4.36, 3.08, 15.62], [-2.18, 3.08, 17.8], [-4.36, 1.54, 17.8], [-2.18, 0.0, 17.8], [-4.36, 0.0, 19.98], [-2.18, 4.63, 19.98], [-4.36, 3.08, 19.98], [-2.18, 3.08, 22.16], [-4.36, 1.54, 22.16], [-2.18, 0.0, 22.16], [-4.39, 0.01, 24.34], [-2.18, 4.62, 24.3], [-4.37, 3.09, 24.31], [-2.19, 3.06, 26.43], [-4.39, 1.55, 26.49], [-2.2, 0.02, 26.42], [-4.21, 0.02, 28.86], [-2.21, 4.61, 28.43], [-4.32, 3.08, 28.68], [-0.0, 6.14, 7.06], [-6.55, 4.61, 7.12], [-0.0, 3.04, 6.69], [-6.54, 3.11, 9.01], [-0.0, 1.5, 9.06], [-6.54, 0.03, 9.16], [-8.72, 6.15, 11.29], [-6.54, 4.62, 11.29], [-0.0, 3.07, 11.24], [-6.54, 3.08, 13.44], [0.0, 1.54, 13.44], [-6.54, 0.0, 13.44], [0.0, 6.17, 15.62], [-6.54, 4.63, 15.62], [0.0, 3.08, 15.62], [-6.54, 3.08, 17.8], [0.0, 1.54, 17.8], [-6.54, 0.0, 17.8], [0.0, 0.0, 19.98], [-6.54, 4.63, 19.98], [0.0, 3.08, 19.98], [-6.54, 3.08, 22.16], [0.0, 1.54, 22.16], [-6.54, 0.0, 22.16], [-8.69, 0.02, 24.35], [-6.54, 4.64, 24.37], [-8.71, 3.1, 24.32], [-6.51, 3.08, 26.5], [-8.7, 1.56, 26.5], [-6.54, 6.16, 26.64], [-0.29, 0.04, 28.85], [-6.41, 4.7, 28.88], [-8.71, 3.17, 28.62], [-7.91, 3.28, 41.41], [-5.4, 3.28, 40.43], [-7.26, 1.73, 39.54], [-0.42, 3.28, 38.53], [-6.64, 3.28, 37.51], [-8.5, 1.73, 36.54], [-6.03, 1.73, 35.53], [-7.9, 3.27, 34.54], [-5.4, 3.27, 33.52], [-7.28, 1.72, 32.49], [-4.81, 4.84, 31.6], [-6.64, 3.34, 30.66], [-3.55, 1.73, 41.41], [-1.04, 1.73, 40.43], [-2.9, 0.19, 39.54], [-4.78, 1.74, 38.53], [-2.28, 1.74, 37.51], [-4.14, 0.19, 36.54], [-1.67, 0.19, 35.54], [-3.56, 1.74, 34.54], [-1.07, 1.75, 33.57], [-2.93, 0.19, 32.52], [-0.44, 3.25, 31.61], [-2.16, 1.57, 30.58], [-7.91, 0.19, 41.41], [-5.4, 0.19, 40.43], [-7.26, 4.82, 39.54], [-0.42, 0.19, 38.53], [-6.64, 0.19, 37.51], [-8.5, 4.82, 36.54], [-6.03, 4.82, 35.53], [-7.9, 0.2, 34.58], [-5.41, 0.2, 33.51], [-7.29, 4.84, 32.52], [-4.8, 1.75, 31.51], [-6.68, 0.14, 30.51], [-3.55, 4.82, 41.41], [-1.04, 4.82, 40.43], [-2.9, 3.28, 39.54], [-4.78, 4.82, 38.53], [-2.28, 4.82, 37.51], [-4.14, 3.28, 36.54], [-1.68, 3.28, 35.54], [-3.54, 4.81, 34.55], [-1.07, 4.8, 33.57], [-2.95, 3.27, 32.41], [-0.4, 0.19, 31.74], [-2.21, 4.9, 30.61]], "largest_force_eV_per_A": 0.06}, "notes_on_the_results": {"warnings": ["Alone, the slab of ZrCoBi has states deep in its gap, as a face that isn't fully reconstructed does. Its bare levels, the dipole and the work may therefore be far from a real surface's, and so may the line-up where the crystals hardly bond."]}, "run_times": ["structure search with the learned potential PET-MAD and D3 (114 atoms): 105 s on 16 vCPUs (Intel Xeon).", "r²SCAN+rVV10 potentials and edges of a bulk crystal in our DFT code (3 atoms): 6 s on 16 vCPUs (AMD EPYC).", "HSE06 band edges of a bulk crystal in our DFT code (3 atoms): 12 s on 16 vCPUs (Intel Xeon).", "r²SCAN+rVV10 relaxation of a slab in our DFT code, 3 runs (48 to 114 atoms): 75 to 246 s each on 16 vCPUs (AMD EPYC, Intel Xeon).", "r²SCAN+rVV10 single point of a slab in our DFT code, 3 runs (48 to 114 atoms): 46 to 324 s each on 16 vCPUs (AMD EPYC, Intel Xeon)."]}